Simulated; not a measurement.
{"series": "Whole layers on Al(111)", "what_changes": "the metal", "about": "These values are gathered from the members' own records, and the series may have further members that aren't given here. A pair of members is compared in the methods that have both. The methods disagree on it if two put it in opposite orders, each by more than any stated margin, and it's otherwise too close to tell if one is within that margin. Signs are counted likewise. A percentage is null where the mean size is within the margin. Agreement between methods doesn't show that they're right.", "quantities": [{"quantity": "layer 1's energy per atom over the bulk metal, in eV", "methods_and_checks": ["Slab DFT in our DFT code, on pseudomorphic layers in the face's smallest cell, whose stacking r²SCAN+rVV10 chose and each method relaxed (VASP's values are single points). A negative first layer wets. This method missed our own mark against measurements. In r²SCAN+rVV10 the first layer's sign gave the observed growth in 29 of 35 pairs, and wrongly said 'wets' in 1 and 'does not wet' in 5, while guessing that metals alone are wetted gets 29. Most of the latter misses are cobalt's. Real growth needn't be in equilibrium, and no nitride or carbide was among those pairs. On twelve of their own faces, metals' layers, which should be zero, were within 0.04 eV of it (about 1% of their cohesive energies). The smallest cell can hold a layer that isn't stable. "], "members": [{"member": "Ag", "r²SCAN+rVV10": 0.03, "PBEsol": -0.09, "rev-vdW-DF2": -0.04, "RPBE": -0.11}, {"member": "Au", "r²SCAN+rVV10": -0.23, "PBEsol": -0.36, "rev-vdW-DF2": -0.3, "RPBE": -0.4}, {"member": "Co", "r²SCAN+rVV10": 0.67, "PBEsol": 0.71, "rev-vdW-DF2": 0.66, "RPBE": 0.51}, {"member": "Cu", "r²SCAN+rVV10": 0.26, "PBEsol": 0.23, "rev-vdW-DF2": 0.19, "RPBE": 0.07}, {"member": "Ir", "r²SCAN+rVV10": -0.28, "PBEsol": -0.2, "rev-vdW-DF2": -0.23, "RPBE": -0.38}, {"member": "Mo", "r²SCAN+rVV10": 1.04, "PBEsol": 1.03, "rev-vdW-DF2": 1.03, "RPBE": 0.91}, {"member": "Nb", "note": "Its own record lists doubts.", "r²SCAN+rVV10": 0.71, "PBEsol": 0.68, "rev-vdW-DF2": 0.7, "RPBE": 0.62}, {"member": "Ni", "note": "Its own record lists doubts.", "r²SCAN+rVV10": 0.25, "PBEsol": 0.17, "rev-vdW-DF2": 0.12, "RPBE": 0.0}, {"member": "Os", "r²SCAN+rVV10": 0.84, "PBEsol": 0.87, "rev-vdW-DF2": 0.83, "RPBE": 0.69}, {"member": "Pd", "note": "Its own record lists doubts.", "r²SCAN+rVV10": -0.71, "PBEsol": -0.77, "rev-vdW-DF2": -0.74, "RPBE": -0.85}, {"member": "Pt", "note": "Its own record lists doubts.", "r²SCAN+rVV10": -0.82, "PBEsol": -0.81, "rev-vdW-DF2": -0.8, "RPBE": -0.94}, {"member": "Re", "r²SCAN+rVV10": 1.06, "PBEsol": 1.09, "rev-vdW-DF2": 1.09, "RPBE": 0.95}, {"member": "Rh", "r²SCAN+rVV10": -0.48, "PBEsol": -0.42, "rev-vdW-DF2": -0.43, "RPBE": -0.6}, {"member": "Ta", "r²SCAN+rVV10": 0.89, "PBEsol": 0.82, "rev-vdW-DF2": 0.82, "RPBE": 0.76}, {"member": "Ti", "r²SCAN+rVV10": 0.34, "PBEsol": 0.38, "rev-vdW-DF2": 0.4, "RPBE": 0.34}, {"member": "V", "note": "Its own record lists doubts.", "r²SCAN+rVV10": 0.8, "PBEsol": 1.04, "rev-vdW-DF2": 1.03, "RPBE": 0.84}, {"member": "W", "r²SCAN+rVV10": 1.29, "PBEsol": 1.22, "rev-vdW-DF2": 1.22, "RPBE": 1.13}, {"member": "Zn", "r²SCAN+rVV10": 0.0, "PBEsol": -0.01, "rev-vdW-DF2": -0.03, "RPBE": -0.1}], "agreement": {"margin": 0.04, "PBEsol against r²SCAN+rVV10": {"on_each_member's_sign": {"agree": 16, "disagree": 0, "too_close_to_tell": 2}, "on_each_pair's_order": {"agree": 143, "disagree": 3, "too_close_to_tell": 7}, "mean_difference": -0.00444, "mean_absolute_difference_as_percent_of_the_mean_size": 10.7, "mean_absolute_difference_in_changes_between_members_as_percent_of_their_mean_size": 12.5}, "rev-vdW-DF2 against r²SCAN+rVV10": {"on_each_member's_sign": {"agree": 16, "disagree": 0, "too_close_to_tell": 2}, "on_each_pair's_order": {"agree": 144, "disagree": 2, "too_close_to_tell": 7}, "mean_difference": -0.00778, "mean_absolute_difference_as_percent_of_the_mean_size": 9.5, "mean_absolute_difference_in_changes_between_members_as_percent_of_their_mean_size": 11.0}, "RPBE against r²SCAN+rVV10": {"on_each_member's_sign": {"agree": 15, "disagree": 0, "too_close_to_tell": 3}, "on_each_pair's_order": {"agree": 146, "disagree": 1, "too_close_to_tell": 6}, "mean_difference": -0.123, "mean_absolute_difference_as_percent_of_the_mean_size": 21.5, "mean_absolute_difference_in_changes_between_members_as_percent_of_their_mean_size": 9.1}}}, {"quantity": "layer 2's energy per atom over the bulk metal, in eV", "methods_and_checks": ["Slab DFT in our DFT code, on pseudomorphic layers in the face's smallest cell, whose stacking r²SCAN+rVV10 chose and each method relaxed (VASP's values are single points). A negative first layer wets. This method missed our own mark against measurements. In r²SCAN+rVV10 the first layer's sign gave the observed growth in 29 of 35 pairs, and wrongly said 'wets' in 1 and 'does not wet' in 5, while guessing that metals alone are wetted gets 29. Most of the latter misses are cobalt's. Real growth needn't be in equilibrium, and no nitride or carbide was among those pairs. On twelve of their own faces, metals' layers, which should be zero, were within 0.04 eV of it (about 1% of their cohesive energies). The smallest cell can hold a layer that isn't stable. "], "members": [{"member": "Ag", "r²SCAN+rVV10": 0.01, "PBEsol": 0.0, "rev-vdW-DF2": -0.01, "RPBE": 0.01}, {"member": "Au", "r²SCAN+rVV10": -0.01, "PBEsol": -0.01, "rev-vdW-DF2": -0.02, "RPBE": -0.02}, {"member": "Co", "r²SCAN+rVV10": 0.18, "PBEsol": 0.34, "rev-vdW-DF2": 0.3, "RPBE": 0.21}, {"member": "Cu", "r²SCAN+rVV10": 0.2, "PBEsol": 0.2, "rev-vdW-DF2": 0.15, "RPBE": 0.12}, {"member": "Ir", "r²SCAN+rVV10": 0.74, "PBEsol": 0.72, "rev-vdW-DF2": 0.71, "RPBE": 0.69}, {"member": "Mo", "r²SCAN+rVV10": 0.14, "PBEsol": 0.09, "rev-vdW-DF2": 0.08, "RPBE": 0.06}, {"member": "Nb", "note": "Its own record lists doubts.", "r²SCAN+rVV10": 0.13, "PBEsol": 0.09, "rev-vdW-DF2": 0.08, "RPBE": 0.07}, {"member": "Ni", "note": "Its own record lists doubts.", "r²SCAN+rVV10": 0.46, "PBEsol": 0.61, "rev-vdW-DF2": 0.56, "RPBE": 0.48}, {"member": "Os", "r²SCAN+rVV10": 0.31, "PBEsol": 0.31, "rev-vdW-DF2": 0.32, "RPBE": 0.31}, {"member": "Pd", "note": "Its own record lists doubts.", "r²SCAN+rVV10": 0.11, "PBEsol": 0.14, "rev-vdW-DF2": 0.11, "RPBE": 0.08}, {"member": "Pt", "note": "Its own record lists doubts.", "r²SCAN+rVV10": 0.2, "PBEsol": 0.25, "rev-vdW-DF2": 0.22, "RPBE": 0.19}, {"member": "Re", "r²SCAN+rVV10": -0.46, "PBEsol": -0.46, "rev-vdW-DF2": -0.44, "RPBE": -0.44}, {"member": "Rh", "r²SCAN+rVV10": 0.53, "PBEsol": 0.64, "rev-vdW-DF2": 0.61, "RPBE": 0.54}, {"member": "Ta", "r²SCAN+rVV10": 0.03, "PBEsol": 0.0, "rev-vdW-DF2": -0.02, "RPBE": -0.02}, {"member": "Ti", "r²SCAN+rVV10": -0.03, "PBEsol": -0.08, "rev-vdW-DF2": -0.1, "RPBE": -0.05}, {"member": "V", "note": "Its own record lists doubts.", "r²SCAN+rVV10": -0.12, "PBEsol": -0.21, "rev-vdW-DF2": -0.22, "RPBE": -0.17}, {"member": "W", "r²SCAN+rVV10": 0.24, "PBEsol": 0.19, "rev-vdW-DF2": 0.18, "RPBE": 0.16}, {"member": "Zn", "r²SCAN+rVV10": 0.05, "PBEsol": 0.05, "rev-vdW-DF2": 0.03, "RPBE": 0.02}], "agreement": {"margin": 0.04, "PBEsol against r²SCAN+rVV10": {"on_each_member's_sign": {"agree": 14, "disagree": 0, "too_close_to_tell": 4}, "on_each_pair's_order": {"agree": 132, "disagree": 1, "too_close_to_tell": 20}, "mean_difference": 0.00889, "mean_absolute_difference_as_percent_of_the_mean_size": 21.3, "mean_absolute_difference_in_changes_between_members_as_percent_of_their_mean_size": 25.8}, "rev-vdW-DF2 against r²SCAN+rVV10": {"on_each_member's_sign": {"agree": 13, "disagree": 0, "too_close_to_tell": 5}, "on_each_pair's_order": {"agree": 134, "disagree": 1, "too_close_to_tell": 18}, "mean_difference": -0.00944, "mean_absolute_difference_as_percent_of_the_mean_size": 22.0, "mean_absolute_difference_in_changes_between_members_as_percent_of_their_mean_size": 23.4}, "RPBE against r²SCAN+rVV10": {"on_each_member's_sign": {"agree": 13, "disagree": 0, "too_close_to_tell": 5}, "on_each_pair's_order": {"agree": 132, "disagree": 1, "too_close_to_tell": 20}, "mean_difference": -0.0261, "mean_absolute_difference_as_percent_of_the_mean_size": 15.9, "mean_absolute_difference_in_changes_between_members_as_percent_of_their_mean_size": 14.7}}}, {"quantity": "the first layer buried under the substrate's top one, over lying on it, in eV per atom", "methods_and_checks": ["Slab DFT in our DFT code, on pseudomorphic layers in the face's smallest cell, whose stacking r²SCAN+rVV10 chose and each method relaxed (VASP's values are single points). A negative first layer wets. This method missed our own mark against measurements. In r²SCAN+rVV10 the first layer's sign gave the observed growth in 29 of 35 pairs, and wrongly said 'wets' in 1 and 'does not wet' in 5, while guessing that metals alone are wetted gets 29. Most of the latter misses are cobalt's. Real growth needn't be in equilibrium, and no nitride or carbide was among those pairs. On twelve of their own faces, metals' layers, which should be zero, were within 0.04 eV of it (about 1% of their cohesive energies). The smallest cell can hold a layer that isn't stable. "], "members": [{"member": "Ag", "r²SCAN+rVV10": -0.02, "PBEsol": -0.03, "rev-vdW-DF2": -0.03, "RPBE": 0.09}, {"member": "Au", "r²SCAN+rVV10": -0.02, "PBEsol": -0.04, "rev-vdW-DF2": -0.05, "RPBE": 0.08}, {"member": "Co", "r²SCAN+rVV10": -0.97, "PBEsol": -1.17, "rev-vdW-DF2": -1.12, "RPBE": -0.94}, {"member": "Cu", "r²SCAN+rVV10": -0.38, "PBEsol": -0.35, "rev-vdW-DF2": -0.32, "RPBE": -0.23}, {"member": "Ir", "r²SCAN+rVV10": -0.91, "PBEsol": -0.92, "rev-vdW-DF2": -0.9, "RPBE": -0.75}, {"member": "Mo", "r²SCAN+rVV10": -1.11, "PBEsol": -1.09, "rev-vdW-DF2": -1.07, "RPBE": -0.99}, {"member": "Nb", "note": "Its own record lists doubts.", "r²SCAN+rVV10": -0.93, "PBEsol": -0.88, "rev-vdW-DF2": -0.89, "RPBE": -0.84}, {"member": "Ni", "note": "Its own record lists doubts.", "r²SCAN+rVV10": -0.94, "PBEsol": -0.9, "rev-vdW-DF2": -0.85, "RPBE": -0.72}, {"member": "Os", "r²SCAN+rVV10": -1.19, "PBEsol": -1.18, "rev-vdW-DF2": -1.16, "RPBE": -1.02}, {"member": "Pd", "note": "Its own record lists doubts.", "r²SCAN+rVV10": -0.61, "PBEsol": -0.61, "rev-vdW-DF2": -0.58, "RPBE": -0.43}, {"member": "Pt", "note": "Its own record lists doubts.", "r²SCAN+rVV10": -0.59, "PBEsol": -0.59, "rev-vdW-DF2": -0.57, "RPBE": -0.43}, {"member": "Re", "r²SCAN+rVV10": -1.09, "PBEsol": -1.1, "rev-vdW-DF2": -1.08, "RPBE": -0.97}, {"member": "Rh", "r²SCAN+rVV10": -0.97, "PBEsol": -0.99, "rev-vdW-DF2": -0.96, "RPBE": -0.79}, {"member": "Ta", "r²SCAN+rVV10": -1.06, "PBEsol": -0.98, "rev-vdW-DF2": -0.98, "RPBE": -0.93}, {"member": "Ti", "r²SCAN+rVV10": -0.85, "PBEsol": -0.86, "rev-vdW-DF2": -0.87, "RPBE": -0.79}, {"member": "V", "note": "Its own record lists doubts.", "r²SCAN+rVV10": -1.03, "PBEsol": -1.15, "rev-vdW-DF2": -1.13, "RPBE": -1.0, "r²SCAN+rVV10 in VASP": -1.02}, {"member": "W", "r²SCAN+rVV10": -1.11, "PBEsol": -1.07, "rev-vdW-DF2": -1.05, "RPBE": -0.98}, {"member": "Zn", "r²SCAN+rVV10": 0.07, "PBEsol": 0.06, "rev-vdW-DF2": 0.07, "RPBE": 0.14}], "agreement": {"margin": 0.04, "PBEsol against r²SCAN+rVV10": {"on_each_member's_sign": {"agree": 16, "disagree": 0, "too_close_to_tell": 2}, "on_each_pair's_order": {"agree": 125, "disagree": 7, "too_close_to_tell": 21}, "mean_difference": -0.00778, "mean_absolute_difference_as_percent_of_the_mean_size": 4.9, "mean_absolute_difference_in_changes_between_members_as_percent_of_their_mean_size": 14.0}, "rev-vdW-DF2 against r²SCAN+rVV10": {"on_each_member's_sign": {"agree": 16, "disagree": 0, "too_close_to_tell": 2}, "on_each_pair's_order": {"agree": 124, "disagree": 6, "too_close_to_tell": 23}, "mean_difference": 0.00944, "mean_absolute_difference_as_percent_of_the_mean_size": 5.7, "mean_absolute_difference_in_changes_between_members_as_percent_of_their_mean_size": 14.4}, "RPBE against r²SCAN+rVV10": {"on_each_member's_sign": {"agree": 16, "disagree": 0, "too_close_to_tell": 2}, "on_each_pair's_order": {"agree": 125, "disagree": 1, "too_close_to_tell": 27}, "mean_difference": 0.123, "mean_absolute_difference_as_percent_of_the_mean_size": 16.0, "mean_absolute_difference_in_changes_between_members_as_percent_of_their_mean_size": 13.9}}}]}